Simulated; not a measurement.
{"material": "Im-3m Ta(100) on Fm-3m SrTe(100)", "family": "metals on semiconductors and insulators", "design": {"substrate": "SrTe", "film": "Ta", "fit": 1}, "method": "One abrupt interface between two stoichiometric slabs in vacuum, at 0 K, with the film strained to the substrate. Indices are on the axes of each space group's standard setting. Each crystal was relaxed beforehand in r²SCAN+rVV10 in VASP. The learned potential PET-MAD ranked its faces and endings, and with D3 chose the arrangement, and but for magnetic metals and some other magnets set the film's thinning and inner displacements and each slab's far face, which DFT holds as they are. r²SCAN+rVV10 in our DFT code (PAW, 480 eV, dipole correction) relaxed up to 6 Å on each side of the interface, and the same atoms of each slab alone, for up to three pairs of endings. The values are those of the pair with the highest work of separation less the cost of its two cuts, which is the potential's less what the bare slabs gain in DFT. Band edges are those of the unstrained bulk crystals in HSE06, plus any spin–orbit shift from r²SCAN in VASP, lined up by the atoms' potentials in each slab's middle, and followed to the interface along any field there.", "check_against_measurements": {"summary": "The barriers were compared with published measurements on 249 pairs, whatever face was measured and with a pair's two barriers related by its measured gap, and were 0.45 eV off for electrons and 0.53 for holes (root mean square), with the largest misses on wide gaps. Their differences between two substrates under one metal beat predicting none, though for electrons only narrowly without the gaps of over 5 eV, but those between two metals on one substrate didn't: they were 0.44 eV off against 0.38, though 70% of those measured at 0.2 eV or more had the right sign. The works were compared with those of 62 pairs, mostly from liquid drops on ceramics or glass and then raised by 28% (the median by which the solid metals' calculated surface energies exceed their liquids' measured surface tensions), and were 0.76 J/m² too high on average, most of all on nitrides, SiC and diamond, and their differences were worse than predicting none (1.04 against 0.54 J/m²). The dipole is unchecked. Where two metals' barriers were calculated to differ by 0.65 eV or more, the measured difference was typically a third of that, so a ranking of metals is the calculation's, and may not hold in real contacts. The 25 electron barriers that were calculated at 0.6 eV or less, with 1.5 eV or more for holes, were 0.5 eV too low on average. About a fifth of the library was added after this comparison: most of its magnets, ordered alloys and semimetals, every crystal of over 24 atoms, and those with Pr, Nd or a noble gas. Eleven electron barriers with those metals, seven of them Cr's, were then 0.77 eV off, or 0.43 without Cr on BN, which was 2.2 eV too low. Three more were stopped unfinished.", "properties": {"electron barrier": {"bar": "missed, with an error in a change of substrate of 0.63 eV, against a bar of 0.40 and 1.31 for predicting no change", "least_change_taken_as_resolved": "0.65 eV"}, "hole barrier": {"bar": "missed, with an error in a change of substrate of 0.80 eV, against a bar of 0.40 and 1.71 for predicting no change", "least_change_taken_as_resolved": "0.8 eV"}}, "failed": {"a barrier's change between two metals on one substrate": "an error of 0.44 eV, against a bar of 0.40 and 0.38 for predicting no change", "work of separation": "an error in a change of 1.04 J/m², against a bar of 0.45 and 0.54 for predicting no change"}}, "known_limit": "Against measurements of liquid metals on crystals with a gap, this method's works of separation did worse than predicting no change. They are those of ideal, clean faces, and can be many times the measured ones, above all on diamond, SiC and nitrides. Our DFT code often warns that a k-mesh, which is shifted off Γ, lacks the crystal's symmetry. For 107 bulk crystals with that warning, the HSE06 gaps were within 0.1 eV of VASP's. Its effect on the slabs is untested.", "warnings": ["Nothing tests how far the two crystals would react in time, or whether this interface could be grown. Other faces, endings or oxygen contents can give very different values."], "caution": "Some of these results are doubtful; see the notes after them.", "substrate": {"formula": "SrTe", "space_group": "Fm-3m", "lattice_lengths_A": [6.679, 6.679, 6.679], "face": "(100)", "cells_in_the_ending": 1, "outer_planes_before_relaxing": "SrTe, SrTe at 3.3 Å", "on_the_relaxed_bare_face": "each element's outermost atom lies at a depth of 0.0 Å for Te and 0.1 Å for Sr", "hse06_gap_eV": 2.2, "r2scan_rvv10_gap_without_spin_orbit_coupling_eV": 2.1, "spin_orbit_coupling_included": true, "bare_ionisation_energy_eV": 4.61, "bare_electron_affinity_eV": 2.42}, "film": {"formula": "Ta", "space_group": "Im-3m", "lattice_lengths_A": [3.294, 3.294, 3.294], "face": "(100)", "cells_in_the_ending": 1, "outer_planes_before_relaxing": "Ta, Ta at 1.6 Å", "note": "The lattice lengths are the unstrained crystal's, and the bare levels the strained film's.", "bare_work_function_eV": 3.85}, "fit": "2 cells of Ta(100) on 1 of SrTe(100), with [011] along [011], in 22.3 Å² and 26 atoms; the film is strained by +1.4% and +1.4% in the plane and −1.9% along its normal", "values": {"electron_barrier_eV": 0.05, "hole_barrier_eV": 2.15, "work_of_separation_J_per_m2": 1.19, "shortest_distance_across_A": 3.12, "interface_dipole_eV": 1.38}, "standard_errors": {"electron_barrier_eV": 0.2, "hole_barrier_eV": 0.2, "interface_dipole_eV": 0.2}, "definitions": {"electron_barrier_eV": "The substrate's conduction edge less the Fermi level.", "hole_barrier_eV": "The Fermi level less the substrate's valence edge.", "work_of_separation_J_per_m2": "The energy to part the interface into two relaxed slabs, with the film still strained.", "shortest_distance_across_A": "The shortest distance between an atom of the substrate and one of the film.", "interface_dipole_eV": "How far joining raises the film's levels against the substrate's, from where a common vacuum level puts them.", "standard_errors": "Rough allowances for tied endings, a field in a slab, charge in r²SCAN's bands or a semimetal's gap on the k-mesh. They aren't statistical, and leave out the method's own error."}, "search": ["the learned potential PET-MAD, with D3's dispersion, relaxed 32 placings, and has a work of separation of 1.36 J/m² for this one", "SrTe ends, before relaxing and in one cell of its face, in SrTe, SrTe at 3.3 Å"], "other_endings": [], "bonding": "shortest distance across 3.12 Å (Ta–Te, the film's atom first); contacts within 1.17 times their covalent radii and 0.7 Å of both atoms' shortest: Ta–Te 22.4 per nm² at 3.12–3.50 Å, Ta–Sr 22.4 per nm² at 3.53–4.00 Å", "structure": {"cell_A": [[4.723, 0.0, 0.0], [0.0, 4.723, 0.0], [0.0, 0.0, 43.2]], "symbols": "Sr Te Sr Te Sr Te Sr Te Sr Te Sr Te Ta Ta Ta Ta Ta Ta Ta Ta Ta Ta Ta Ta Ta Ta", "substrate_atoms": 12, "positions_from_the_learned_potential_A": [[2.37, 2.36, 7.46], [0.0, 0.0, 7.34], [0.01, 0.0, 10.68], [2.36, 2.37, 10.72], [2.36, 2.36, 14.03], [0.0, 0.0, 14.03], [0.0, 0.0, 17.37], [2.36, 2.36, 17.37], [2.36, 2.36, 20.67], [4.72, 0.0, 20.68], [4.72, 4.72, 23.89], [2.36, 2.36, 24.46], [4.71, 2.37, 35.86], [4.71, 0.01, 34.46], [4.72, 2.37, 32.81], [4.72, 0.01, 31.16], [4.72, 2.37, 29.55], [4.71, 0.0, 27.81], [4.71, 2.36, 26.45], [2.35, 0.0, 35.86], [2.35, 2.37, 34.46], [2.36, 0.01, 32.81], [2.36, 2.37, 31.16], [2.35, 0.01, 29.55], [2.35, 2.37, 27.97], [2.35, 0.0, 26.45]], "relaxed_positions_A": [[2.37, 2.36, 7.46], [0.0, 0.0, 7.34], [0.01, 0.0, 10.68], [2.36, 2.37, 10.72], [2.36, 2.36, 14.03], [0.0, 0.0, 14.03], [0.0, 0.0, 17.37], [2.36, 2.36, 17.37], [2.36, 2.36, 20.7], [4.72, 0.0, 20.66], [4.72, 4.72, 23.88], [2.36, 2.36, 24.47], [4.71, 2.36, 35.9], [4.71, -0.0, 34.5], [4.72, 2.36, 32.85], [4.72, 0.0, 31.2], [4.72, 2.36, 29.57], [4.72, 0.0, 27.88], [4.72, 2.36, 26.5], [2.35, -0.0, 35.9], [2.35, 2.36, 34.5], [2.36, 0.0, 32.85], [2.36, 2.36, 31.2], [2.35, 0.0, 29.57], [2.35, 2.36, 27.97], [2.35, 0.0, 26.5]], "largest_force_eV_per_A": 0.014}, "notes_on_the_results": {"warnings": ["The Fermi level has reached r²SCAN's own conduction band, whose carriers hold it back, so the barriers are less sure. The edges are read just behind the relaxed atoms."]}, "run_times": ["structure search with the learned potential PET-MAD and D3 (26 atoms): 74 s on 16 vCPUs (AMD EPYC).", "r²SCAN+rVV10 potentials and edges of a bulk crystal in our DFT code (2 atoms): 7 s on 16 vCPUs (AMD EPYC).", "HSE06 band edges of a bulk crystal in our DFT code (2 atoms): 7 s on 16 vCPUs (AMD EPYC).", "r²SCAN+rVV10 relaxation of a slab in our DFT code, 3 runs (12 to 26 atoms): 16 to 135 s each on 16 vCPUs (AMD EPYC, Intel Xeon).", "r²SCAN+rVV10 single point of a slab in our DFT code, 3 runs (12 to 26 atoms): 15 to 156 s each on 16 vCPUs (AMD EPYC, Intel Xeon)."]}